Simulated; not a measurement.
{"series": "Adsorption of oxidants on bare α-MoO₃(010)", "what_changes": "the oxidant", "about": "These values are gathered from the members' own records, and the series may have further members that aren't given here. A pair of members is compared in the methods that have both. The methods disagree on it if two put it in opposite orders, each by more than any stated margin, and it's otherwise too close to tell if one is within that margin. Signs are counted likewise. A percentage is null where the mean size is within the margin. Agreement between methods doesn't show that they're right.", "quantities": [{"quantity": "adsorption energy, in eV", "methods_and_checks": ["Plane-wave PAW DFT, with one adsorbate in a periodic slab's cell. A learned potential proposed the poses, r²SCAN+rVV10 relaxed the best, and the other functionals took its lowest structure, which they relaxed again on metals and left as it was elsewhere, so another form may be lower in them. Each value is for the lowest structure found in which the adsorbate stays whole, counted from the clean slab and the free adsorbate, and is negative for binding. A member that reacted in every start, or in effect in its lowest structure, is missing. Reactions weren't searched for and no barrier was calculated, so a member with no remark on a lower product may be only metastable too. Members can also differ in their cell, as each one's coverage shows, and unlike surfaces in their slab's thickness and in how fully they're ended."], "members": [{"member": "H2O", "note": "0.8 per nm²; hydrogen-bonded", "r²SCAN+rVV10": -0.37, "rev-vdW-DF2": -0.25, "RPBE-D3": -0.21, "HSE06-D3": -0.25, "ωB97M-V": -0.34}, {"member": "O2", "note": "0.8 per nm²; no bond to the surface; its class is unchecked against measurements", "r²SCAN+rVV10": -0.14, "rev-vdW-DF2": -0.08, "RPBE-D3": -0.06, "HSE06-D3": -0.07, "ωB97M-V": -0.12}, {"member": "O3", "note": "0.8 per nm²; no bond to the surface", "r²SCAN+rVV10": -0.26, "rev-vdW-DF2": -0.16, "RPBE-D3": -0.1, "HSE06-D3": -0.13, "ωB97M-V": -0.21}], "agreement": {"margin": 0.05, "all methods": {"on_each_member's_sign": {"agree": 3, "disagree": 0}, "on_each_pair's_order": {"agree": 2, "disagree": 0, "too_close_to_tell": 1}}, "rev-vdW-DF2 against r²SCAN+rVV10": {"on_each_member's_sign": {"agree": 3, "disagree": 0}, "on_each_pair's_order": {"agree": 3, "disagree": 0}, "mean_difference": 0.0933, "mean_absolute_difference_as_percent_of_the_mean_size": 36.4, "mean_absolute_difference_in_changes_between_members_as_percent_of_their_mean_size": 26.1}, "RPBE-D3 against r²SCAN+rVV10": {"on_each_member's_sign": {"agree": 3, "disagree": 0}, "on_each_pair's_order": {"agree": 2, "disagree": 0, "too_close_to_tell": 1}, "mean_difference": 0.133, "mean_absolute_difference_as_percent_of_the_mean_size": 51.9, "mean_absolute_difference_in_changes_between_members_as_percent_of_their_mean_size": 34.8}, "HSE06-D3 against r²SCAN+rVV10": {"on_each_member's_sign": {"agree": 3, "disagree": 0}, "on_each_pair's_order": {"agree": 3, "disagree": 0}, "mean_difference": 0.107, "mean_absolute_difference_as_percent_of_the_mean_size": 41.6, "mean_absolute_difference_in_changes_between_members_as_percent_of_their_mean_size": 26.1}, "ωB97M-V against r²SCAN+rVV10": {"on_each_member's_sign": {"agree": 3, "disagree": 0}, "on_each_pair's_order": {"agree": 3, "disagree": 0}, "mean_difference": 0.0333, "mean_absolute_difference_as_percent_of_the_mean_size": 13.0, "mean_absolute_difference_in_changes_between_members_as_percent_of_their_mean_size": 13.0}}}]}